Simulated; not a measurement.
{"series": "Local modes of Si_Hf–Ti_Hf in monoclinic HfO₂, by charge", "what_changes": "the charge", "about": "These values are gathered from the members' own records, and the series may have further members that aren't given here. A pair of members is compared in the methods that have both. The methods disagree on it if two put it in opposite orders, each by more than any stated margin, and it's otherwise too close to tell if one is within that margin. Signs are counted likewise. A percentage is null where the mean size is within the margin. Agreement between methods doesn't show that they're right.", "quantities": [{"quantity": "the harmonic wavenumber of the highest local vibrational mode of the defect's light atoms and their neighbours, in cm⁻¹", "methods_and_checks": ["Plane-wave PAW DFT in VASP, by finite displacements, in cells of 64 to 224 sites. Each method relaxes the defect itself, on one fixed lattice. A mode counts as local only outside the host's phonon bands, so a defect with none may still vibrate faster than one whose mode lies in a gap between them. Another method's value is for the mode that is highest in r²SCAN, though it may not be that method's own highest. It's r²SCAN's value times their ratio, which may be from a smaller cell or fewer k-points. A small v is a vacancy. For modes of heavier atoms, r²SCAN passed a check against 45 measured lines in semiconductors, with none in an oxide. It found no mode for one. Its harmonic values of the rest were 2.0% off on average and 9% at worst, and its changes between defects in one host were 8% off, with the right sign in 269 of the 270 that were over 3%. HSE06 was about 2% off, and PBEsol and RPBE 3 to 4% too low."], "members": [{"member": "-1", "note": "In r²SCAN it lies 10% above the host's phonon bands. The light atom with the largest share is Si (33%), which is nearest to O at 1.64 Å and O at 1.65 Å.", "r²SCAN": 901.0, "HSE06": 915.0, "PBEsol": 865.0, "RPBE": 841.0}, {"member": "0", "note": "In r²SCAN it lies 14% above the host's phonon bands. The light atom with the largest share is Si (16%), which is nearest to O at 1.65 Å and O at 1.66 Å.", "r²SCAN": 931.0, "HSE06": 930.0, "PBEsol": 894.0, "RPBE": 905.0}], "agreement": {"margin": 10.0, "all methods": {"on_each_member's_sign": {"agree": 2, "disagree": 0}, "on_each_pair's_order": {"agree": 1, "disagree": 0}}, "HSE06 against r²SCAN": {"on_each_member's_sign": {"agree": 2, "disagree": 0}, "on_each_pair's_order": {"agree": 1, "disagree": 0}, "mean_difference": 6.5, "mean_absolute_difference_as_percent_of_the_mean_size": 0.8, "mean_absolute_difference_in_changes_between_members_as_percent_of_their_mean_size": 50.0}, "PBEsol against r²SCAN": {"on_each_member's_sign": {"agree": 2, "disagree": 0}, "on_each_pair's_order": {"agree": 1, "disagree": 0}, "mean_difference": -36.5, "mean_absolute_difference_as_percent_of_the_mean_size": 4.0, "mean_absolute_difference_in_changes_between_members_as_percent_of_their_mean_size": 3.3}, "RPBE against r²SCAN": {"on_each_member's_sign": {"agree": 2, "disagree": 0}, "on_each_pair's_order": {"agree": 1, "disagree": 0}, "mean_difference": -43.0, "mean_absolute_difference_as_percent_of_the_mean_size": 4.7, "mean_absolute_difference_in_changes_between_members_as_percent_of_their_mean_size": 113.3}}}]}